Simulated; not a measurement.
{"material": "amorphous Si₅₉Al₄₁ oxynitride with 39% N", "family": "silicate, aluminate and oxynitride glasses", "design": {"Al": 41, "Mg": 0, "Sr": 0, "La": 0, "Y": 0, "Sc": 0, "Ta": 0, "Ti": 0, "nitrogen": 39}, "nominal_atomic_percent": {"Si": 23.58, "Al": 16.39, "O": 36.62, "N": 23.41}, "method": "One small cell of this glass, which a learned potential quenched from the melt. r²SCAN in the DFT code relaxed the atoms without spin, in a cell whose volume the potential had set, and HSE06 was run on the result. A gap lies between a cell's highest filled and lowest empty levels at Γ, so tail and defect states count. The formation energy is from the elements' crystals and O₂ and N₂ molecules, with no correction. The quench is many orders of magnitude faster than any real melt's, and the glass has no hydrogen or pores, so a deposited film may be denser or lighter. This composition may crystallise, unmix or lose nitrogen when it is really melted.", "check_against_measurements": "None of these values has been checked against measurements.", "atoms_in_the_cell": {"Al": 13, "N": 19, "O": 29, "Si": 19}, "shows_crystalline_order": false, "formation_energy_ev_per_atom": -2.201, "r2scan_gap_ev": 3.548, "hse06_gap_ev": 4.482, "relaxation": {"converged": true, "steps": 4, "energy_change_ev": -0.09, "largest_force_left_ev_per_angstrom": 0.044}, "structure_from_the_learned_potential": {"cubic_cell_side_angstrom": 9.871, "positions_angstrom": {"Al": [[4.646, 0.292, 2.875], [4.767, 1.908, 0.537], [6.508, 2.223, 8.223], [9.838, 8.86, 5.555], [8.984, 1.514, 0.439], [7.362, 8.65, 3.2], [5.917, 7.682, 8.02], [0.675, 5.885, 4.59], [5.938, 3.266, 5.594], [6.835, 5.254, 8.026], [7.486, 5.878, 3.271], [8.227, 6.921, 0.389], [4.362, 7.059, 4.106]], "N": [[3.462, 6.592, 5.71], [3.4, 8.827, 3.594], [4.985, 1.897, 6.779], [0.239, 2.593, 3.667], [0.668, 0.994, 1.41], [5.807, 8.757, 6.609], [8.013, 2.722, 1.457], [7.707, 5.28, 9.606], [8.872, 5.143, 4.335], [2.459, 6.861, 8.331], [2.061, 8.318, 1.049], [3.406, 4.299, 7.358], [3.549, 6.373, 2.578], [9.849, 0.231, 6.97], [7.246, 2.858, 4.313], [6.244, 7.153, 4.182], [2.452, 9.221, 6.296], [1.905, 4.422, 4.865], [0.735, 9.731, 4.125]], "O": [[6.036, 9.197, 1.973], [8.192, 9.829, 0.491], [5.591, 1.808, 2.25], [8.168, 8.478, 5.005], [5.84, 0.699, 9.446], [3.658, 2.312, 9.149], [6.007, 3.204, 9.729], [5.61, 0.411, 4.465], [6.705, 7.986, 9.56], [7.197, 6.713, 6.978], [8.177, 0.618, 3.082], [0.757, 7.212, 5.992], [1.097, 7.075, 3.383], [5.164, 6.117, 8.276], [3.753, 4.939, 0.197], [8.033, 7.292, 2.165], [7.258, 1.082, 6.733], [1.533, 5.738, 0.852], [2.78, 1.615, 4.141], [9.731, 7.372, 9.501], [1.908, 0.137, 8.981], [6.61, 4.862, 2.14], [8.48, 2.045, 8.61], [9.179, 2.876, 6.166], [4.692, 4.292, 4.979], [3.538, 0.708, 1.35], [2.177, 1.905, 7.038], [6.705, 3.778, 7.147], [2.609, 3.691, 2.352]], "Si": [[8.832, 1.563, 7.045], [7.147, 4.081, 0.809], [3.556, 2.588, 7.589], [2.393, 7.66, 2.602], [8.872, 3.444, 4.615], [7.173, 2.085, 2.803], [5.763, 0.497, 6.083], [2.03, 0.151, 0.756], [6.662, 9.458, 0.448], [1.909, 3.091, 3.765], [3.342, 4.865, 5.698], [1.42, 7.12, 9.803], [2.334, 7.472, 6.639], [6.841, 7.706, 5.682], [2.37, 9.871, 4.576], [3.62, 5.525, 8.551], [1.622, 0.42, 7.41], [2.899, 5.142, 1.593], [0.058, 0.986, 3.044]]}}, "structure_relaxed_by_dft": {"cubic_cell_side_angstrom": 9.871, "positions_angstrom": {"Al": [[4.645, 0.274, 2.868], [4.757, 1.909, 0.546], [6.503, 2.236, 8.225], [9.858, 8.853, 5.567], [8.983, 1.509, 0.443], [7.387, 8.631, 3.174], [5.934, 7.672, 8.016], [0.68, 5.879, 4.601], [5.938, 3.268, 5.584], [6.879, 5.242, 8.021], [7.491, 5.853, 3.272], [8.259, 6.914, 0.376], [4.362, 7.05, 4.089]], "N": [[3.465, 6.598, 5.702], [3.387, 8.826, 3.595], [4.971, 1.905, 6.801], [0.232, 2.594, 3.672], [0.664, 0.994, 1.412], [5.816, 8.758, 6.603], [8.022, 2.728, 1.448], [7.739, 5.268, 9.605], [8.87, 5.142, 4.35], [2.47, 6.873, 8.339], [2.035, 8.32, 1.064], [3.418, 4.3, 7.349], [3.523, 6.365, 2.584], [9.849, 0.236, 6.97], [7.245, 2.875, 4.299], [6.258, 7.151, 4.166], [2.441, 9.232, 6.292], [1.924, 4.432, 4.85], [0.734, 9.737, 4.128]], "O": [[6.049, 9.17, 1.968], [8.201, 9.814, 0.496], [5.595, 1.792, 2.256], [8.182, 8.477, 5.007], [5.836, 0.697, 9.458], [3.639, 2.307, 9.163], [6.003, 3.21, 9.738], [5.593, 0.413, 4.474], [6.716, 7.99, 9.552], [7.196, 6.711, 6.967], [8.185, 0.614, 3.075], [0.77, 7.213, 6.019], [1.089, 7.078, 3.404], [5.18, 6.109, 8.286], [3.737, 4.945, 0.193], [8.068, 7.266, 2.163], [7.246, 1.103, 6.705], [1.513, 5.755, 0.869], [2.77, 1.624, 4.151], [9.745, 7.383, 9.473], [1.896, 0.147, 8.985], [6.613, 4.848, 2.14], [8.452, 2.027, 8.608], [9.173, 2.874, 6.173], [4.702, 4.31, 4.975], [3.535, 0.704, 1.347], [2.159, 1.916, 7.053], [6.703, 3.773, 7.145], [2.577, 3.685, 2.334]], "Si": [[8.821, 1.56, 7.042], [7.15, 4.087, 0.806], [3.534, 2.597, 7.607], [2.374, 7.656, 2.615], [8.87, 3.445, 4.624], [7.179, 2.099, 2.793], [5.745, 0.509, 6.089], [2.018, 0.144, 0.76], [6.674, 9.457, 0.44], [1.895, 3.102, 3.764], [3.348, 4.873, 5.689], [1.42, 7.123, 9.812], [2.349, 7.477, 6.639], [6.849, 7.709, 5.666], [2.365, 0.011, 4.573], [3.626, 5.521, 8.545], [1.618, 0.429, 7.411], [2.879, 5.138, 1.592], [0.054, 0.989, 3.043]]}}, "run_times": ["a learned potential's quench at 7 K/ps in LAMMPS, 4 melts to a run, 4 runs (398 to 400 atoms): 4,247 to 4,650 s each on 4 vCPUs (AMD EPYC).", "a learned potential's quench of 6 small cells in LAMMPS (80 atoms): 249 s on 4 vCPUs (AMD EPYC).", "r²SCAN relaxation, 6 runs (80 atoms): 14 to 29 s each on 16 vCPUs (AMD EPYC, Intel Xeon).", "r²SCAN single point, 6 runs (80 atoms): 6 to 13 s each on 16 vCPUs (Intel Xeon).", "HSE06 single point, 6 runs (80 atoms): 20 to 26 s each on 16 vCPUs (Intel Xeon)."]}